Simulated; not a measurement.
{"material": "P6₃/mmc BN(0001) on P6₃/mmc MoS₂(0001)", "family": "junctions of semiconductors and insulators", "design": {"substrate": "MoS2", "film": "BN", "fit": 1}, "method": "One abrupt interface between two stoichiometric slabs in vacuum, at 0 K, with the film strained to the substrate. Indices are on the axes of each space group's standard setting. Each crystal was relaxed beforehand in r²SCAN+rVV10 in VASP. The learned potential PET-MAD ranked its faces and endings, and with D3 chose the arrangement, and but for magnetic metals and some other magnets set the film's thinning and inner displacements and each slab's far face, which DFT holds as they are. r²SCAN+rVV10 in our DFT code (PAW, 480 eV, dipole correction) relaxed up to 6 Å on each side of the interface, and the same atoms of each slab alone, for up to three pairs of endings. The values are those of the pair with the highest work of separation less the cost of its two cuts, which is the potential's less what the bare slabs gain in DFT. Band edges are those of the unstrained bulk crystals in HSE06, plus any spin–orbit shift from r²SCAN in VASP, lined up by the atoms' potentials in each slab's middle, and followed to the interface along any field there.", "check_against_measurements": {"summary": "The valence offsets were compared with published measurements on 103 pairs, whatever face was measured, and the conduction offsets on 40, many of them derived from measured gaps. They were 0.91 and 0.93 eV off (root mean square). Half of the valence offsets were within 0.38 eV, but 19 missed by over 1 eV, and the worst by 3.9 eV. Sorted afterwards, those with a face that is said to be made neutral by a partly filled plane, or with a warning of a field, did no better than predicting no change, and those with a gap of over 6 eV were about 1.2 eV off. The work and the dipole are unchecked. About a fifth of the library was added after this comparison: most of its magnets, ordered alloys and semimetals, every crystal of over 24 atoms, and those with Pr, Nd or a noble gas.", "properties": {"valence offset": {"bar": "missed, with a mean error in a change of 0.92 eV, against a bar of 0.35 and 1.76 for predicting no change", "least_change_taken_as_resolved": "0.95 eV"}, "conduction offset": {"bar": "missed, with a mean error in a change of 0.70 eV, against a bar of 0.35 and 1.42 for predicting no change", "least_change_taken_as_resolved": "0.95 eV"}}}, "warnings": ["Nothing tests how far the two crystals would react in time, or whether this interface could be grown. Other faces, endings or oxygen contents can give very different values."], "substrate": {"formula": "MoS2", "space_group": "P6_3/mmc", "lattice_lengths_A": [3.175, 3.175, 12.402], "face": "(0001)", "cells_in_the_ending": 1, "outer_planes_before_relaxing": "S, Mo at 1.6 Å", "on_the_relaxed_bare_face": "each element's outermost atom lies at a depth of 0.0 Å for S and 1.6 Å for Mo", "hse06_gap_eV": 1.45, "r2scan_rvv10_gap_without_spin_orbit_coupling_eV": 1.01, "spin_orbit_coupling_included": true, "bare_ionisation_energy_eV": 5.73, "bare_electron_affinity_eV": 4.29}, "film": {"formula": "BN", "space_group": "P6_3/mmc", "lattice_lengths_A": [2.502, 2.502, 6.471], "face": "(0001)", "cells_in_the_ending": 1, "outer_planes_before_relaxing": "BN, BN at 3.2 Å", "on_the_relaxed_bare_face": "each element's outermost atom lies at a depth of 0.0 Å for N and 0.0 Å for B", "note": "The lattice lengths are the unstrained crystal's, and the bare levels the strained film's.", "hse06_gap_eV": 5.52, "r2scan_rvv10_gap_without_spin_orbit_coupling_eV": 4.72, "spin_orbit_coupling_included": false, "bare_ionisation_energy_eV": 6.07, "bare_electron_affinity_eV": 0.56}, "fit": "7 cells of BN(0001) on 4 of MoS₂(0001), with [1-540] along [11-20], in 34.9 Å² and 132 atoms; the film is strained by −4.1% and −4.1% in the plane and −2.1% along its normal", "values": {"valence_offset_eV": -0.55, "conduction_offset_eV": 3.52, "work_of_separation_J_per_m2": 0.37, "shortest_distance_across_A": 3.22, "interface_dipole_eV": -0.21, "alignment": "straddling (type I), with the lower conduction edge in MoS₂ and the higher valence edge in MoS₂"}, "standard_errors": {}, "definitions": {"valence_offset_eV": "The film's valence edge less the substrate's.", "conduction_offset_eV": "The film's conduction edge less the substrate's.", "work_of_separation_J_per_m2": "The energy to part the interface into two relaxed slabs, with the film still strained.", "shortest_distance_across_A": "The shortest distance between an atom of the substrate and one of the film.", "interface_dipole_eV": "How far joining raises the film's levels against the substrate's, from where a common vacuum level puts them."}, "search": ["the learned potential PET-MAD, with D3's dispersion, relaxed 32 placings, and has a work of separation of 0.48 J/m² for this one", "MoS₂ ends, before relaxing and in one cell of its face, in S, Mo at 1.6 Å", "BN ends, before relaxing and in one cell of its face, in BN, BN at 3.2 Å"], "other_endings": [], "bonding": "shortest distance across 3.22 Å (B–S, the film's atom first); contacts within 1.17 times their covalent radii and 0.7 Å of both atoms' shortest: none", "structure": {"cell_A": [[6.35, 0.0, 0.0], [-3.175, 5.499, 0.0], [0.0, 0.0, 56.0]], "symbols": "S Mo S S Mo S S Mo S S Mo S S Mo S S Mo S S Mo S S Mo S S Mo S S Mo S S Mo S S Mo S S Mo S S Mo S S Mo S S Mo S B N B N B N B N B N B N B N B N B N B N B N B N B N B N B N B N B N B N B N B N B N B N B N B N B N B N B N B N B N B N B N B N B N B N B N B N B N B N B N B N B N B N", "substrate_atoms": 48, "positions_from_the_learned_potential_A": [[1.59, 0.92, 7.5], [-0.0, 1.83, 9.06], [1.59, 0.92, 10.61], [-0.0, 1.83, 13.66], [1.59, 0.92, 15.22], [-0.0, 1.83, 16.77], [1.59, 0.92, 19.86], [-0.0, 1.83, 21.42], [1.59, 0.92, 22.97], [0.01, 1.83, 26.01], [1.59, 0.91, 27.56], [0.01, 1.83, 29.12], [-0.0, 3.67, 7.5], [-1.59, 4.58, 9.06], [-0.0, 3.67, 10.61], [-1.59, 4.58, 13.66], [-0.0, 3.67, 15.22], [-1.59, 4.58, 16.77], [-0.0, 3.67, 19.86], [-1.59, 4.58, 21.42], [-0.0, 3.67, 22.97], [-1.58, 4.58, 26.0], [0.01, 3.66, 27.56], [-1.58, 4.58, 29.11], [4.76, 0.92, 7.5], [3.17, 1.83, 9.06], [4.76, 0.92, 10.61], [3.17, 1.83, 13.66], [4.76, 0.92, 15.22], [3.17, 1.83, 16.77], [4.76, 0.92, 19.86], [3.17, 1.83, 21.42], [4.76, 0.92, 22.97], [3.18, 1.83, 26.01], [4.77, 0.91, 27.56], [3.18, 1.83, 29.12], [3.17, 3.67, 7.5], [1.59, 4.58, 9.06], [3.17, 3.67, 10.61], [1.59, 4.58, 13.66], [3.17, 3.67, 15.22], [1.59, 4.58, 16.77], [3.17, 3.67, 19.86], [1.59, 4.58, 21.42], [3.17, 3.67, 22.97], [1.6, 4.58, 26.01], [3.18, 3.66, 27.56], [1.6, 4.58, 29.12], [2.65, 0.01, 48.5], [2.2, 1.32, 48.49], [2.19, 1.29, 45.24], [-0.53, 5.48, 45.24], [2.65, 0.01, 42.0], [2.2, 1.31, 42.0], [2.2, 1.32, 38.83], [2.65, 0.01, 38.83], [2.6, 0.01, 35.59], [2.15, 1.32, 35.61], [2.13, 1.32, 32.4], [2.59, 0.01, 32.34], [0.84, 1.58, 48.5], [0.38, 2.89, 48.49], [0.38, 2.86, 45.24], [0.83, 1.55, 45.24], [0.84, 1.58, 42.0], [0.38, 2.89, 42.0], [0.38, 2.89, 38.83], [0.84, 1.58, 38.83], [0.78, 1.58, 35.6], [0.33, 2.89, 35.6], [0.32, 2.89, 32.38], [0.77, 1.58, 32.4], [3.56, 4.73, 48.5], [-0.07, 0.54, 48.49], [-0.08, 0.51, 45.24], [3.55, 4.7, 45.24], [3.56, 4.72, 42.0], [-0.07, 0.53, 42.0], [-0.07, 0.53, 38.83], [3.56, 4.72, 38.83], [3.51, 4.73, 35.59], [-0.12, 0.54, 35.59], [-0.13, 0.53, 32.32], [3.49, 4.72, 32.34], [-0.98, 3.16, 48.5], [-1.43, 4.47, 48.49], [-1.44, 4.43, 45.24], [-0.99, 3.12, 45.24], [-0.98, 3.15, 42.0], [-1.43, 4.46, 42.0], [-1.43, 4.46, 38.83], [-0.98, 3.15, 38.83], [-1.03, 3.15, 35.59], [-1.48, 4.46, 35.58], [-1.49, 4.46, 32.32], [-1.04, 3.15, 32.32], [4.92, 0.8, 48.5], [4.46, 2.11, 48.49], [4.46, 2.08, 45.24], [4.91, 0.77, 45.24], [4.92, 0.79, 42.0], [4.46, 2.1, 42.0], [4.46, 2.1, 38.83], [4.92, 0.79, 38.83], [4.87, 0.8, 35.59], [4.41, 2.11, 35.6], [4.4, 2.1, 32.34], [4.85, 0.79, 32.28], [1.29, 3.94, 48.5], [0.84, 5.25, 48.49], [0.83, 5.22, 45.24], [1.28, 3.91, 45.24], [1.29, 3.93, 42.0], [0.84, 5.24, 42.0], [0.84, 5.24, 38.83], [1.29, 3.94, 38.83], [1.24, 3.94, 35.6], [0.79, 5.25, 35.59], [0.77, 5.25, 32.34], [1.23, 3.94, 32.43], [3.1, 2.37, 48.5], [2.65, 3.68, 48.49], [2.64, 3.65, 45.24], [3.1, 2.34, 45.24], [3.1, 2.36, 42.0], [2.65, 3.67, 42.0], [2.65, 3.67, 38.83], [3.1, 2.36, 38.83], [3.05, 2.37, 35.61], [2.6, 3.68, 35.62], [2.59, 3.67, 32.41], [3.04, 2.36, 32.46]], "relaxed_positions_A": [[1.59, 0.92, 7.5], [-0.0, 1.83, 9.06], [1.59, 0.92, 10.61], [0.0, 1.83, 13.66], [1.59, 0.92, 15.22], [0.0, 1.83, 16.77], [1.59, 0.92, 19.86], [0.0, 1.83, 21.42], [1.59, 0.92, 22.97], [0.01, 1.83, 26.0], [1.59, 0.91, 27.56], [0.0, 1.83, 29.11], [-0.0, 3.67, 7.5], [-1.59, 4.58, 9.06], [-0.0, 3.67, 10.61], [-1.59, 4.58, 13.66], [0.0, 3.67, 15.22], [-1.59, 4.58, 16.77], [0.0, 3.67, 19.86], [-1.59, 4.58, 21.42], [0.0, 3.67, 22.97], [-1.58, 4.58, 26.0], [0.01, 3.66, 27.56], [-1.58, 4.58, 29.11], [4.76, 0.92, 7.5], [3.17, 1.83, 9.06], [4.76, 0.92, 10.61], [3.17, 1.83, 13.66], [4.76, 0.92, 15.22], [3.17, 1.83, 16.77], [4.76, 0.92, 19.86], [3.17, 1.83, 21.42], [4.76, 0.92, 22.97], [3.18, 1.83, 26.0], [4.77, 0.91, 27.56], [3.18, 1.83, 29.11], [3.17, 3.67, 7.5], [1.59, 4.58, 9.06], [3.17, 3.67, 10.61], [1.59, 4.58, 13.66], [3.17, 3.67, 15.22], [1.59, 4.58, 16.77], [3.17, 3.67, 19.86], [1.59, 4.58, 21.42], [3.17, 3.67, 22.97], [1.59, 4.58, 26.0], [3.18, 3.66, 27.56], [1.6, 4.58, 29.11], [2.6, 0.02, 48.56], [2.15, 1.33, 48.56], [2.14, 1.3, 45.3], [-0.58, 5.49, 45.3], [2.6, 0.01, 42.06], [2.15, 1.32, 42.06], [2.15, 1.32, 38.89], [2.6, 0.01, 38.89], [2.6, 0.01, 35.61], [2.15, 1.32, 35.63], [2.14, 1.32, 32.43], [2.59, 0.01, 32.33], [0.79, 1.59, 48.56], [0.33, 2.9, 48.56], [0.32, 2.87, 45.3], [0.78, 1.56, 45.3], [0.79, 1.58, 42.06], [0.33, 2.89, 42.06], [0.33, 2.89, 38.89], [0.79, 1.59, 38.89], [0.79, 1.58, 35.62], [0.33, 2.89, 35.62], [0.32, 2.89, 32.41], [0.77, 1.58, 32.43], [3.51, 4.73, 48.56], [-0.12, 0.54, 48.56], [-0.13, 0.51, 45.3], [3.5, 4.7, 45.3], [3.51, 4.73, 42.06], [-0.12, 0.54, 42.06], [-0.12, 0.54, 38.89], [3.51, 4.73, 38.89], [3.51, 4.72, 35.61], [-0.12, 0.53, 35.6], [-0.13, 0.53, 32.33], [3.49, 4.72, 32.34], [-1.03, 3.16, 48.56], [-1.48, 4.47, 48.56], [-1.49, 4.44, 45.3], [-1.04, 3.13, 45.3], [-1.03, 3.15, 42.06], [-1.48, 4.46, 42.06], [-1.48, 4.47, 38.89], [-1.03, 3.16, 38.89], [-1.03, 3.15, 35.61], [-1.48, 4.46, 35.59], [-1.49, 4.46, 32.33], [-1.04, 3.15, 32.31], [4.87, 0.81, 48.56], [4.41, 2.11, 48.56], [4.41, 2.08, 45.3], [4.86, 0.77, 45.3], [4.87, 0.8, 42.06], [4.41, 2.11, 42.06], [4.41, 2.11, 38.89], [4.87, 0.8, 38.89], [4.87, 0.8, 35.61], [4.42, 2.11, 35.61], [4.4, 2.1, 32.35], [4.86, 0.8, 32.26], [1.24, 3.95, 48.56], [0.79, 5.26, 48.56], [0.78, 5.23, 45.3], [1.23, 3.92, 45.3], [1.24, 3.94, 42.06], [0.79, 5.25, 42.06], [0.78, 5.25, 38.89], [1.24, 3.94, 38.89], [1.24, 3.94, 35.62], [0.79, 5.25, 35.61], [0.78, 5.25, 32.34], [1.23, 3.94, 32.46], [3.05, 2.38, 48.56], [2.6, 3.69, 48.56], [2.59, 3.65, 45.3], [3.05, 2.34, 45.3], [3.05, 2.37, 42.06], [2.6, 3.68, 42.06], [2.6, 3.68, 38.89], [3.05, 2.37, 38.89], [3.06, 2.37, 35.63], [2.6, 3.68, 35.64], [2.59, 3.67, 32.44], [3.05, 2.37, 32.5]], "largest_force_eV_per_A": 0.029}, "notes_on_the_results": {"warnings": ["In the slab of BN, the elements' potentials have shifted from the bulk's by amounts that differ by 0.39 eV, and their mean places its edges."]}, "run_times": ["structure search with the learned potential PET-MAD and D3 (132 atoms): 380 s on 16 vCPUs (AMD EPYC).", "r²SCAN+rVV10 potentials and edges of a bulk crystal in our DFT code, 2 runs (4 to 6 atoms): 3 to 5 s each on 16 vCPUs (AMD EPYC, Intel Xeon).", "HSE06 band edges of a bulk crystal in our DFT code, 2 runs (4 to 6 atoms): 4 to 6 s each on 16 vCPUs (AMD EPYC).", "r²SCAN+rVV10 relaxation of a slab in our DFT code, 3 runs (48 to 132 atoms): 28 to 246 s each on 16 vCPUs (AMD EPYC, Intel Xeon).", "r²SCAN+rVV10 single point of a slab in our DFT code, 3 runs (48 to 132 atoms): 19 to 78 s each on 16 vCPUs (AMD EPYC, Intel Xeon)."]}